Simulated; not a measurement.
{"series": "The size of a vacancy of C in crystals with a gap, at the charge +2", "what_changes": "the host", "about": "These values are gathered from the members' own records, and the series may have further members that aren't given here. A pair of members is compared in the methods that have both. The methods disagree on it if two put it in opposite orders, each by more than any stated margin, and it's otherwise too close to tell if one is within that margin. Signs are counted likewise. A percentage is null where the mean size is within the margin. Agreement between methods doesn't show that they're right.", "quantities": [{"quantity": "the relaxation volume with the Fermi level tied to the conduction band's edge, in Å³", "methods_and_checks": ["Plane-wave PAW DFT, from supercells' stresses, with each method on its own lattice. Against measurements, and as a share of their mean size, HSE06 missed the volumes of 12 dopants in Si, Ge, GaAs and diamond by 20% on average, the pressure shifts of 16 levels in Si, Ge, GaAs and InP by 19%, and the traceless dipoles of 6 defects in Si and diamond by 26%, with every clear sign right. Most of those levels' shifts are largely the band's own. No other host was checked, and so no oxide or nitride."], "members": [{"member": "3C-SiC", "HSE06": -1.3, "DD-r²SCAN": -1.0, "r²SCAN": -1.0}, {"member": "4H-SiC", "HSE06": 0.5, "DD-r²SCAN": 0.8, "r²SCAN": 0.9}], "agreement": {"margin": 0.7, "all methods": {"on_each_member's_sign": {"agree": 1, "disagree": 0, "too_close_to_tell": 1}, "on_each_pair's_order": {"agree": 1, "disagree": 0}}, "DD-r²SCAN against HSE06": {"on_each_member's_sign": {"agree": 1, "disagree": 0, "too_close_to_tell": 1}, "on_each_pair's_order": {"agree": 1, "disagree": 0}, "mean_difference": 0.3, "mean_absolute_difference_as_percent_of_the_mean_size": 33.3, "mean_absolute_difference_in_changes_between_members_as_percent_of_their_mean_size": 0.0}, "r²SCAN against HSE06": {"on_each_member's_sign": {"agree": 1, "disagree": 0, "too_close_to_tell": 1}, "on_each_pair's_order": {"agree": 1, "disagree": 0}, "mean_difference": 0.35, "mean_absolute_difference_as_percent_of_the_mean_size": 38.9, "mean_absolute_difference_in_changes_between_members_as_percent_of_their_mean_size": 5.6}}}]}